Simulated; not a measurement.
{"property": "nucleation of a metal on a surface: a small cluster, flat against heaped", "metal": "Ag", "atoms": 4, "substrate": "a free monolayer of MoS₂, with one top S in 16 missing", "series": ["Ag clusters on a free monolayer of MoS₂, with one top S in 16 missing, by the number of atoms", "Clusters of 4 atoms on a free monolayer of MoS₂, with one top S in 16 missing, by the metal", "Clusters of 4 Ag atoms, by the substrate"], "slab": "The sheet has the bulk crystal's lattice, and one atom is held so that it can't drift. Its cell has 47 atoms.", "method": "Plane-wave PAW DFT, with a dipole correction, a 2×2 k-mesh and 0.03 eV of Gaussian smearing, from which the energies are extrapolated to none. r²SCAN+rVV10 (cutoff 450 eV) chose the structures. PBEsol (420 eV) and rev-vdW-DF2 (420 eV) relaxed those again wherever they give a value, with no wider search. All are on r²SCAN+rVV10's lattice. HSE06+D3(BJ) (420 eV) gives single points on r²SCAN+rVV10's structures. In the DFT code each final energy had a search for lower electronic states with collinear spins, which doesn't try every magnetic order. There is no spin–orbit, zero-point or thermal term, and no vibrations were calculated. The free atom is in each method's lowest state, which needn't be the real atom's.", "search": "The learned potentials PET-MAD-S v1.6.0 and PET-OMat-S v1.0.0 (with D3) and a third one relaxed 450 random, grown and altered starts, and any that split or came within 4.3 Å of its periodic image was dropped. r²SCAN+rVV10 at 450 eV on a 1×1 k-mesh shifted off Γ began to relax 14 of their low structures, and went on with 6, of which 4 had the full settings. A potential also chose some of the relaxations' steps, but every structure here ends on DFT's own forces (at most 0.06 eV/Å, or 0.08 in the other relaxed methods).", "definitions": "A cluster is heaped if an atom sits on top of others, or stands over 1.2 Å above one and clearly further from the slab, so an upright one counts. Any other is called flat, and can be tilted, puckered or even three-dimensional. Either may be a saddle. One under which a bond of the slab has parted counts apart, as reacted. Reactions, alloying and defects weren't searched for. But for their difference, the energies are of the lower of flat and heaped, and a positive binding is a gain.", "known_errors": "This method missed our own marks against measurements. In r²SCAN+rVV10, dimers' binding on metals had a median error of 47% (0.09 eV; always guessing the measured median gives 34%), too strong in 6 of 14, with the right sign in 10 of 11 changes over 0.1 eV. Lone atoms' binding, nearly all on metals, had a median error of 26% (0.53 eV; always guessing the measured median gives 15%), too strong in 21 of 26, with the right sign in 48 of 62 changes over 0.1 eV. Whether the flat cluster of six is the lower gave the observed wetting in 50 of 59 pairs, and wrongly said 'wets' in 9 and 'does not wet' in 0, while guessing that metals alone are wetted gets 50. No nitride, silica or passivated face was among these. A search of twice the effort from another seed, on 25 random pairs of this sort, ended over 0.1 eV lower for 8 of 129 structures and as much higher for 1 (by at most 1.2 eV, or 11% of that one's binding against free atoms). It found 6 forms that the first hadn't, and missed 3. With a denser mesh (and a metal one layer thicker) or a wider sheet, the binding per atom of 12 clusters of four against free atoms moved by at most 0.09 eV (2%). Heaped less flat moved by at most 0.11 eV (10% of its mean size), but for one case whose new search missed the lowest heap, by 2.0 eV.", "doubts": ["The lone adatom sits in the cell's one vacancy, so a binding against lone adatoms or smaller clusters sets one cluster on one vacancy against parts that each have their own. It's far weaker than the binding of an atom that arrives over the perfect sheet, and a negative value doesn't mean that the atoms repel."], "note": "Its flat form's atoms differ in height by 1.9 Å, so that form isn't a level layer.", "energies_eV": {"heaped less flat, for the whole cluster (positive if flat is lower)": {"r²SCAN+rVV10": -0.48, "PBEsol": -0.37, "rev-vdW-DF2": -0.23, "HSE06+D3(BJ)": -0.52}, "binding per atom, against lone adatoms": {"r²SCAN+rVV10": -0.48, "PBEsol": -0.46, "rev-vdW-DF2": -0.42, "HSE06+D3(BJ)": -0.68}, "binding of the last atom, against a lone adatom": {"r²SCAN+rVV10": -0.5, "PBEsol": -0.54, "rev-vdW-DF2": -0.66}, "energy per atom over the bulk metal": {"r²SCAN+rVV10": 0.99, "PBEsol": 0.98, "rev-vdW-DF2": 0.91}, "binding per atom, against free atoms": {"r²SCAN+rVV10": 2.18, "PBEsol": 2.11, "rev-vdW-DF2": 1.85, "HSE06+D3(BJ)": 2.22}, "binding against two clusters, of 2 and 2 atoms": {"r²SCAN+rVV10": 0.86, "PBEsol": 0.88, "rev-vdW-DF2": 0.61, "HSE06+D3(BJ)": 0.68}}, "agreement_on_the_sign": {"heaped less flat, for the whole cluster (positive if flat is lower)": "all 4 methods agree", "binding per atom, against lone adatoms": "all 4 methods agree"}, "structures_in_r²SCAN+rVV10": {"surface_cell_ang": [[12.69, 0.0], [-6.35, 10.99]], "flat": {"shape": "three-dimensional", "raised_atoms": 0, "distances_between_neighbours_ang": [2.71, 2.71, 2.72, 2.72, 2.72], "each_atom's_nearest_in_the_slab_ang": ["S 2.68", "Mo 2.77, Mo 2.87, Mo 2.92, S 2.96, S 3.07, S 3.07", "S 2.67", "S 2.56"], "heights_over_the_clean_slab's_highest_atom_but_H_ang": [2.28, 0.53, 2.28, 2.41], "largest_move_of_a_slab_atom_but_H_ang": 0.11, "bader_charge_e": 0.61, "atoms'_Hirshfeld_moments_muB": [0.0, 0.1, 0.0, 0.1], "moment_of_the_cell_muB": 2.0, "highest_filled_and_lowest_empty_level_on_the_mesh_from_the_vacuum_eV": [-4.29, -3.92], "binding_within_the_cluster_lifted_off_and_frozen_eV": 4.74, "binding_of_that_frozen_cluster_to_the_slab_eV": 3.5, "distance_to_its_periodic_image_ang": 9.0, "atoms_from_its_middle_ang": ["Ag 1.11 -0.81 0.40", "Ag -0.83 -1.56 -1.34", "Ag -1.29 0.47 0.41", "Ag 1.01 1.90 0.53"], "nearest_slab_atoms_ang": ["S 0.87 1.38 -1.98", "S -2.29 1.34 -1.90", "S 2.41 -1.37 -1.87", "Mo -0.72 -3.24 -3.55", "Mo -2.34 -0.45 -3.52", "Mo 0.85 -0.46 -3.47", "S -2.29 -4.07 -1.92", "S 0.83 -4.08 -1.91", "S -3.85 -1.37 -1.91"]}, "heaped": {"shape": "three-dimensional", "raised_atoms": 1, "distances_between_neighbours_ang": [2.67, 2.67, 2.73, 2.73, 2.78, 2.8], "each_atom's_nearest_in_the_slab_ang": ["S 2.47", "S 4.39", "S 2.57, S 2.59", "Mo 2.75, S 2.88, Mo 2.90, S 3.02, Mo 3.03, S 3.05"], "heights_over_the_clean_slab's_highest_atom_but_H_ang": [2.15, 3.36, 1.91, 0.57], "largest_move_of_a_slab_atom_but_H_ang": 0.12, "bader_charge_e": 0.71, "atoms'_Hirshfeld_moments_muB": [0.0, 0.0, 0.0, 0.1], "moment_of_the_cell_muB": 2.0, "highest_filled_and_lowest_empty_level_on_the_mesh_from_the_vacuum_eV": [-3.82, -3.24], "binding_within_the_cluster_lifted_off_and_frozen_eV": 4.23, "binding_of_that_frozen_cluster_to_the_slab_eV": 4.49, "distance_to_its_periodic_image_ang": 10.0, "atoms_from_its_middle_ang": ["Ag 1.63 0.32 0.15", "Ag -0.73 0.58 1.36", "Ag -0.34 -1.63 -0.09", "Ag -0.56 0.73 -1.43"], "nearest_slab_atoms_ang": ["S 2.77 0.46 -2.04", "S 1.20 -2.28 -2.03", "S -1.96 -2.26 -2.01", "Mo -2.01 1.40 -3.67", "S -1.95 3.18 -2.04", "Mo 1.21 1.39 -3.63", "S -3.51 0.48 -2.03", "Mo -0.38 -1.36 -3.61", "S 1.17 3.17 -2.02"]}}, "states_in_HSE06+D3(BJ)": {"flat": {"moment_of_the_cell_muB": 2.0, "highest_filled_and_lowest_empty_level_on_the_mesh_from_the_vacuum_eV": [-4.48, -3.6]}, "heaped": {"moment_of_the_cell_muB": 2.0, "highest_filled_and_lowest_empty_level_on_the_mesh_from_the_vacuum_eV": [-4.11, -2.92]}, "clean slab": {"band_edges_from_the_vacuum_on_a_3x3_mesh_through_Gamma_eV": [-6.25, -4.62]}, "D3's_part_of_heaped_less_flat_which_can_jump_with_coordination_eV": 0.08}, "lone_adatom": {"binding_against_the_free_atom_eV": {"r²SCAN+rVV10": 2.67, "PBEsol": 2.57, "rev-vdW-DF2": 2.28, "HSE06+D3(BJ)": 2.9}, "in_r²SCAN+rVV10": {"each_atom's_nearest_in_the_slab_ang": ["Mo 2.79, Mo 2.82, Mo 2.82, S 3.12, S 3.12, S 3.19"], "heights_over_the_clean_slab's_highest_atom_but_H_ang": [0.51], "largest_move_of_a_slab_atom_but_H_ang": 0.12, "bader_charge_e": 0.14, "atoms'_Hirshfeld_moments_muB": [0.1], "moment_of_the_cell_muB": 1.0, "highest_filled_and_lowest_empty_level_on_the_mesh_from_the_vacuum_eV": [-4.88, -4.52]}}, "free_atom's_unpaired_electrons": {"r²SCAN+rVV10": 1.0, "PBEsol": 1.0, "rev-vdW-DF2": 1.0, "HSE06+D3(BJ)": 1.0}, "bulk_metal_cohesive_energy_eV": {"r²SCAN+rVV10": 3.17, "PBEsol": 3.09, "rev-vdW-DF2": 2.77}, "clean_slab_in_r²SCAN+rVV10": {"band_edges_from_the_vacuum_on_a_3x3_mesh_through_Gamma_eV": [-6.02, -4.85]}, "other_runs": "Those of the lone adatom, the clean slab and the other references are in this pair's record of two atoms, and each smaller cluster's in its own.", "run_times": ["relaxations with a learned potential, and not DFT, 5 runs (51 atoms): 1 to 21 s each on one shared H100.", "search for a cluster's structures on the learned potential PET-MAD-S v1.6.0 (51 atoms): 202 s on 8 vCPUs (AMD EPYC).", "search for a cluster's structures on the learned potential PET-OMat-S v1.0.0 (51 atoms): 190 s on 8 vCPUs (AMD EPYC).", "r²SCAN+rVV10 points of a first look at a cluster (first steps chosen on PET-MAD-S v1.6.0, corrected to them), in the DFT code, 6 runs (51 atoms): 57 to 150 s each on 8 vCPUs (AMD EPYC, AMD EPYC 9755).", "r²SCAN+rVV10 points of a first look at a cluster (first steps chosen on PET-OMat-S v1.0.0, corrected to them), in the DFT code, 5 runs (51 atoms): 56 to 102 s each on 8 vCPUs (AMD EPYC).", "r²SCAN+rVV10 points of a first look at a cluster, in the DFT code, 3 runs (51 atoms): 73 to 226 s each on 8 vCPUs (AMD EPYC, Intel Xeon).", "r²SCAN+rVV10 points that relax a cluster (first steps chosen on PET-MAD-S v1.6.0, corrected to them), in the DFT code, 4 runs (51 atoms): 38 to 73 s each on 8 vCPUs (AMD EPYC, AMD EPYC 9755).", "r²SCAN+rVV10 points that relax a cluster, with the search for lower states (first steps chosen on PET-MAD-S v1.6.0, corrected to them), in the DFT code, 3 runs (51 atoms): 441 to 1,301 s each on 16 vCPUs (Intel Xeon, Intel Xeon 6975P-C).", "r²SCAN+rVV10 points that relax a cluster, with the search for lower states (first steps chosen on PET-OMat-S v1.0.0, corrected to them), in the DFT code (51 atoms): 1,123 s on 16 vCPUs (Intel Xeon).", "PBEsol points that relax a cluster, with the search for lower states (first steps chosen on PET-OMat-S v1.0.0, corrected to them), in the DFT code (51 atoms): 168 s on 16 vCPUs (AMD EPYC).", "rev-vdW-DF2 points that relax a cluster, with the search for lower states (first steps chosen on PET-OMat-S v1.0.0, corrected to them), in the DFT code (51 atoms): 330 s on 16 vCPUs (AMD EPYC).", "HSE06+D3(BJ) single point of a cluster on its slab, with the search for lower states, in the DFT code, 2 runs (51 atoms): 554 to 1,026 s each on 32 vCPUs (AMD EPYC, Intel Xeon).", "r²SCAN+rVV10 single points of a cluster lifted off its slab, with the search for lower states, in the DFT code, 2 runs (4 atoms): 148 to 301 s each on 8 vCPUs (Intel Xeon).", "PBEsol points that relax a cluster, with the search for lower states (first steps chosen on PET-MAD-S v1.6.0, corrected to them), in the DFT code (51 atoms): 322 s on 16 vCPUs (AMD EPYC 9755).", "rev-vdW-DF2 points that relax a cluster, with the search for lower states (first steps chosen on PET-MAD-S v1.6.0, corrected to them), in the DFT code (51 atoms): 346 s on 16 vCPUs (Intel Xeon)."]}